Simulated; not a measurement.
{"series": "Adsorption of the compounds MCl4 on β-Si₃N₄(0001) with 6.0 OH and 6.0 NH per nm², beyond DFT", "what_changes": "the central atom M", "about": "These values are gathered from the members' own records, and the series may have further members that aren't given here. A pair of members is compared in the methods that have both. The methods disagree on it if two put it in opposite orders, each by more than any stated margin, and it's otherwise too close to tell if one is within that margin. Signs are counted likewise. A percentage is null where the mean size is within the margin. Agreement between methods doesn't show that they're right.", "quantities": [{"quantity": "adsorption energy, in eV", "methods_and_checks": ["Plane-wave PAW DFT, with one adsorbate in a periodic slab's cell. A learned potential proposed the poses, r²SCAN+rVV10 relaxed the best, and the other functionals took its lowest structure, which they relaxed again on metals and left as it was elsewhere, so another form may be lower in them. Each value is for the lowest structure found in which the adsorbate stays whole, counted from the clean slab and the free adsorbate, and is negative for binding. A member that reacted in every start, or in effect in its lowest structure, is missing. Reactions weren't searched for and no barrier was calculated, so a member with no remark on a lower product may be only metastable too. Members can also differ in their cell, as each one's coverage shows, and unlike surfaces in their slab's thickness and in how fully they're ended. The methods beyond DFT are single points on r²SCAN+rVV10's structures. The RPA takes the whole slab and PBEsol's orbitals, and rSE adds renormalised single excitations. A CCSD(T)-corrected value is RPA+rSE's on the slab, or failing that r²SCAN+rVV10's, plus CCSD(T)'s difference from it on a capped cluster."], "members": [{"member": "SiCl4", "note": "0.7 per nm²; no bond to the surface; counted from a metastable form of the clean slab; in r²SCAN+rVV10 its class is unchecked against measurements; in CCSD(T) its class is unchecked against measurements", "CCSD(T)-corrected": -0.36, "RPA+rSE": -0.38, "RPA": -0.3, "r²SCAN+rVV10": -0.41, "rev-vdW-DF2": -0.34, "RPBE-D3": -0.37, "HSE06-D3": -0.48, "ωB97M-V": -0.45}, {"member": "HfCl4", "note": "0.7 per nm²; Hf bonded to the surface's O at 1.96 Å, hydrogen-bonded, with 1 O–H bond of the slab opened; counted from a metastable form of the clean slab; in r²SCAN+rVV10 its class is unchecked against measurements; in RPA+rSE its class is unchecked against measurements", "RPA+rSE": -1.42, "RPA": -1.27, "r²SCAN+rVV10": -1.46, "rev-vdW-DF2": -1.21, "RPBE-D3": -1.12, "HSE06-D3": -1.6, "ωB97M-V": -1.57}], "agreement": {"margin": 0.05, "all methods": {"on_each_member's_sign": {"agree": 2, "disagree": 0}, "on_each_pair's_order": {"agree": 1, "disagree": 0}}, "RPA against RPA+rSE": {"on_each_member's_sign": {"agree": 2, "disagree": 0}, "on_each_pair's_order": {"agree": 1, "disagree": 0}, "mean_difference": 0.115, "mean_absolute_difference_as_percent_of_the_mean_size": 12.8, "mean_absolute_difference_in_changes_between_members_as_percent_of_their_mean_size": 6.7}, "r²SCAN+rVV10 against RPA+rSE": {"on_each_member's_sign": {"agree": 2, "disagree": 0}, "on_each_pair's_order": {"agree": 1, "disagree": 0}, "mean_difference": -0.035, "mean_absolute_difference_as_percent_of_the_mean_size": 3.9, "mean_absolute_difference_in_changes_between_members_as_percent_of_their_mean_size": 1.0}, "rev-vdW-DF2 against RPA+rSE": {"on_each_member's_sign": {"agree": 2, "disagree": 0}, "on_each_pair's_order": {"agree": 1, "disagree": 0}, "mean_difference": 0.125, "mean_absolute_difference_as_percent_of_the_mean_size": 13.9, "mean_absolute_difference_in_changes_between_members_as_percent_of_their_mean_size": 16.3}, "RPBE-D3 against RPA+rSE": {"on_each_member's_sign": {"agree": 2, "disagree": 0}, "on_each_pair's_order": {"agree": 1, "disagree": 0}, "mean_difference": 0.155, "mean_absolute_difference_as_percent_of_the_mean_size": 17.2, "mean_absolute_difference_in_changes_between_members_as_percent_of_their_mean_size": 27.9}, "HSE06-D3 against RPA+rSE": {"on_each_member's_sign": {"agree": 2, "disagree": 0}, "on_each_pair's_order": {"agree": 1, "disagree": 0}, "mean_difference": -0.14, "mean_absolute_difference_as_percent_of_the_mean_size": 15.6, "mean_absolute_difference_in_changes_between_members_as_percent_of_their_mean_size": 7.7}, "ωB97M-V against RPA+rSE": {"on_each_member's_sign": {"agree": 2, "disagree": 0}, "on_each_pair's_order": {"agree": 1, "disagree": 0}, "mean_difference": -0.11, "mean_absolute_difference_as_percent_of_the_mean_size": 12.2, "mean_absolute_difference_in_changes_between_members_as_percent_of_their_mean_size": 7.7}}}]}